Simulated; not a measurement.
{"reaction": "InH2(CH3) + AlH3 → InH3 + AlH2(CH3)", "what": "Exchange of ligands in the gas: CH3 on In changes places with H on the Al of AlH3.", "about": "One reaction of two uncharged molecules in the gas. The first is a precursor for atomic layer or chemical vapour deposition, a fragment of one or the product of its earlier exchanges, and the other a co-reactant, etchant, by-product or radical that it may meet. Such reactions run where doses overlap, and are only analogues of those on a surface. The reaction was listed by rule, so the same pair may react faster in another way, and its molecules may never have been made. Each is taken as a monomer, though some, such as BH3 and many of Al's, dimerise. Formulas show which atoms are joined, and no multiple bonds.", "method": {"program": "PySCF 2.15.1, in Gaussian basis sets with density fitting. Elements beyond Kr have scalar-relativistic core potentials, and lighter ones no relativity.", "search": "The learned potential OrbMol-v2 searched each molecule's shapes, conformers and spins. It sought the path from random guesses with the bonds half made, and by drawing the free molecules together, and followed each saddle down on both sides. Isomers of one complex are taken to interconvert freely.", "structures": "The lowest few forms of each molecule and the lowest path's saddles were relaxed in ωB97X-D3(BJ), in def2-TZVP with def2-SVP on C and H. So were that path's intermediates, and the reactants' complex and the deepest one where the potential binds them by over 34 kJ/mol, in one whole spin. That functional also gave the harmonic vibrations (by finite differences), the dipoles, the Mayer bond orders and the Hirshfeld charges, whose free atoms are spherical, spin-restricted Hartree–Fock ones.", "energies": "Single points on those structures in def2-TZVPD, with no counterpoise correction. ωB97M-V is the main method, and each molecule has the spin that is lowest in it. Open shells are unrestricted, and so is a singlet saddle, pair's complex or molecule with a partly filled d shell, where ωB97X-D3(BJ) finds that lower. Those states were tested for stability only in that functional, from which the others start. The d⁰ molecules of Cr, Ru and Os were tested too, unless a doubt says otherwise, but are taken as open shells only where all four functionals prefer that by 8 kJ/mol or more, since exact exchange favours it. Other singlet molecules are restricted and untested. r²SCAN has no exact exchange, and usually puts barriers too low. Spin–orbit coupling is left out, but for the levels of free O, OH and halogen atoms, which are from separate first-order PBE0 runs in our DFT code.", "CCSD(T)": "On restricted Hartree–Fock orbitals with a frozen core, in def2-TZVPP, plus MP2's change on going to def2-QZVPP. It isn't extrapolated to a complete basis. Transition metals' outer s and p shells, and the d shells of Ga to Br and In to I, are correlated in these valence bases with no counterpoise correction, which overbinds their saddles and complexes (by up to 26 kJ/mol, or 39%, in a few tests in MP2).", "thermal_terms": "Ideal gases at 1 bar, of rigid rotors with unscaled harmonic vibrations, each in one conformer. The entropy of modes under about 100 cm⁻¹ is damped by Grimme's formula. All the methods share these terms.", "rates": "Transition-state theory from the free reactants over each saddle, with Eckart's tunnelling. That is in series with their meeting, as hard spheres 5 Å across, and with the products' parting, by detailed balance with such a meeting (or for a single product, with its falling apart at kT/h). They're forward rates, in the limit of high pressure, with any complex in a steady state. An error of 10 kJ/mol changes one eightfold at 300 °C. The shared entropies' error can be tenfold too, and isn't in the spread."}, "known_errors": ["Against measurements on small molecules, ωB97M-V missed three of our five marks. Its reaction enthalpies are off by 7 kJ/mol on average (8%) in 27 cases with no transition metal, which passed, and by 20 (24%) in 14 with one, which missed. Its 16 rates of abstraction are off threefold on average, which passed. Its 12 other rates are off twentyfold, and their changes between like cases by 106%, which missed. The worst are its only two of transition metals: Ti(NMe2)4 with NH3 is ten million times too slow, for no known reason, and Fe(CO)4 with H2, which changes spin, 20,000 times too fast. Its 20 activation energies are off by 7 kJ/mol (42%), which missed. In that order CCSD(T), which lacks that Ti case, is off by 6%, 16%, elevenfold, eightfold and 21%. Four more cases have no calculated rate. Nearly all the rates are of silanes and germanes, and none is of Mo, W, Ru, Rh or Ir, nor of an exchange between centres, a silylation, an addition to an oxo or a transfer of O.", "In 47 random cases with a rate, most of them small, a separate search from other random starts gave one over ten times higher in 1 (2%), by 300,000 times, and over ten times lower in 2.", "DFT refines only the potential's lowest saddle for a stage, unless that fails. "], "molecules": {"InH2(CH3)": {"spin": "singlet", "reacting_bonds": ["In–C 2.14 Å, order 1.02"], "charges_e": ["In +0.50"], "dipole_D": 0.74, "symmetry_number": 2}, "AlH3": {"spin": "singlet", "reacting_bonds": ["Al–H 1.59 Å, order 0.95"], "charges_e": ["Al +0.49"], "dipole_D": 0.0, "symmetry_number": 6}, "InH3": {"spin": "singlet", "reacting_bonds": ["In–H 1.72 Å, order 0.96"], "charges_e": ["In +0.45"], "dipole_D": 0.0, "symmetry_number": 6}, "AlH2(CH3)": {"spin": "singlet", "reacting_bonds": ["Al–C 1.95 Å, order 1.07"], "charges_e": ["Al +0.52"], "dipole_D": 0.82, "symmetry_number": 2}}, "reaction_enthalpy_at_298_K_kJ_mol": {"ωB97M-V": -25.5, "PW6B95-D3(BJ)": -24.1, "PBE0-D3(BJ)": -25.4, "r²SCAN-D4": -27.2, "CCSD(T)": -18.5, "range": "8.7 kJ/mol, 36% of their mean size", "signs": "agree"}, "of_which_zero_point_kJ_mol": -1.0, "reaction_entropy_at_298_K_J_mol_K": -0.8, "ωB97M-V_reaction_free_energy_at_1_bar_kJ_mol": {"100 °C": -25.2, "200 °C": -25.1, "300 °C": -25.0, "400 °C": -25.0}, "paths": [{"whole_spin": "singlet", "tries": 192, "path": "The lowest that one search found. A lower one may exist.", "another_search": "Those tries were in two searches, and the other's path is 1.8 powers of ten slower at 300 °C in ωB97M-V.", "stages": [{"no_barrier": "On the potential the free reactants can fall together into the products' complex with no barrier. ωB97X-D3(BJ) single points at 19 places on that approach, from +1 to -134 kJ/mol over those molecules in their lowest spins, show none over 4 kJ/mol, though one between two of them wouldn't show, and that functional and basis tend to bind more than ωB97M-V does."}], "lowest_complexes_found": [{"what": "the products' complex", "enthalpy_over_the_free_reactants_at_298_K_kJ_mol": {"ωB97M-V": -136.7, "PW6B95-D3(BJ)": -143.3, "PBE0-D3(BJ)": -147.9, "r²SCAN-D4": -153.2, "range": "16.5 kJ/mol, 11% of their mean size", "signs": "agree"}, "entropy_at_298_K_J_mol_K": -149.7, "parting": ["In–C 4.02 Å, order 0.00", "Al–H 3.74 Å, order 0.00"], "forming": ["In–H 1.70 Å, order 0.96", "Al–C 1.95 Å, order 1.09"], "other_bonds_between_the_two": ["In–Al 2.74 Å, order 0.31", "In–H 1.92 Å, order 0.40", "H–Al 1.75 Å, order 0.54"], "charge_on_the_first_reactants_atoms_e": 0.02}, {"what": "the reactants' complex", "enthalpy_over_the_free_reactants_at_298_K_kJ_mol": {"ωB97M-V": -114.8, "PW6B95-D3(BJ)": -123.5, "PBE0-D3(BJ)": -126.9, "r²SCAN-D4": -130.7, "range": "15.9 kJ/mol, 13% of their mean size", "signs": "agree"}, "entropy_at_298_K_J_mol_K": -148.8, "parting": ["In–C 2.13 Å, order 1.06", "Al–H 1.73 Å, order 0.58"], "forming": ["In–H 1.95 Å, order 0.36", "Al–C 4.04 Å, order 0.00"], "other_bonds_between_the_two": ["In–Al 2.75 Å, order 0.30", "H–Al 1.73 Å, order 0.58"], "charge_on_the_first_reactants_atoms_e": 0.11}]}], "rates": {"caution": "Some of these results are doubtful; see the notes after them.", "no_saddle": "The methods enter only by the reaction's free energy, so their agreement says nothing of the rate's error.", "°C": [100, 200, 300, 400], "log10_rate_constant_cm3_per_molecule_and_s": {"hard spheres": [-9.4, -9.3, -9.3, -9.2]}, "ωB97M-V_log10_chance_per_collision": [0.0, 0.0, 0.0, 0.0], "ωB97M-V_limited_at_300_°C_by": "the reactants' meeting, so this is only a ceiling, and the need to line up can make the real rate far lower", "notes_on_the_results": {"caution": ["The other search's path has a saddle, whose enthalpy in ωB97M-V is -30 kJ/mol over the free reactants, and gives a log10 rate constant of -11.0 at 300 °C. The path here may go through as narrow a pass, whose entropy its ceiling leaves out, so the real rate may be as low as that."]}}, "doubts": ["Some of these results are doubtful; see the notes after them."], "notes_on_the_results": {"doubts": ["The other search's path has a saddle, whose enthalpy in ωB97M-V is -30 kJ/mol over the free reactants, and gives a log10 rate constant of -11.0 at 300 °C. The path here may go through as narrow a pass, whose entropy its ceiling leaves out, so the real rate may be as low as that."]}, "run_times": ["search over shapes, conformers and spins, with the learned potential OrbMol-v2, 4 runs (4 to 7 atoms): 10 to 23 s each on 4 vCPUs (AMD EPYC, Intel Xeon).", "ωB97X-D3(BJ) relaxations and vibrations, and single points in four functionals, in PySCF, 4 runs (4 to 7 atoms): 15 to 51 s each on 4 vCPUs (AMD EPYC).", "search for a reaction's path, with the learned potential OrbMol-v2, 2 runs (11 atoms): 270 to 286 s each on 16 vCPUs (AMD EPYC, Intel Xeon).", "ωB97X-D3(BJ) saddle search and vibrations, and single points in four functionals, in PySCF (11 atoms): 661 s on 4 vCPUs (Intel Xeon).", "ωB97X-D3(BJ) relaxation of a complex, its vibrations, and single points in four functionals, in PySCF, 4 runs (11 atoms): 290 to 298 s each on 4 vCPUs (AMD EPYC, Intel Xeon).", "CCSD(T) in a triple-zeta basis, and MP2 in that and a quadruple-zeta one, in PySCF (11 atoms): 494 s on 8 vCPUs (AMD EPYC).", "ωB97X-D3(BJ) single points along a path, in PySCF (11 atoms): 90 s on 4 vCPUs (AMD EPYC).", "CCSD(T) in a triple-zeta basis, and MP2 in that and a quadruple-zeta one, in PySCF, 4 runs (4 to 7 atoms): 7 to 47 s each on 4 vCPUs (AMD EPYC)."]}